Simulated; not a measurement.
{"film": "amorphous In–Ga oxide (In:Ga = 1:5)", "defect": "one F in place of an O", "series": "F atoms in place of O in amorphous In–Ga oxide (In:Ga = 1:5), from site to site", "method": "Plane-wave PAW DFT in our DFT code, at the one k-point (¼, ¼, ¼) and at the film's own fixed lattice. r²SCAN found the structures, with the middle of a smooth cutoff at 330 eV in the searches and then at 540 eV. HSE06, DD-PBE0 and HISS are single points at those structures, at 510 eV. DD-PBE0 has 1/ε∞ = 0.298 of exact exchange, by the film's calculated ε∞, and HISS is a double range-separated hybrid. An even number of electrons was relaxed without spin, and then tested for a lower magnetic state in r²SCAN, but not in the hybrids. \"HSE06, relaxed\" is no single point, but has each structure converged again in HSE06. At each charge DFT relaxed starting structures about the site. Where a first round of those gave a form of the wanted sort, with an even number of electrons, a learned potential proposed more. The lowest form of that sort was taken, which needn't be the lowest in the cell. Where hops were searched, it then settled, step by step, into any lower minimum that it reaches with its charge kept, either over less than 0.2 eV or, if that minimum is no hop away, by a way no higher than its lowest hop. The film wasn't annealed about it. At +1 it's the ion F⁻ at the chosen O's site, or within 2.5 Å of it. At −1, r²SCAN searched for a form that traps two further electrons on metals, of which one lies within 4.2 Å of that site or of the ion. Where there is none, or the level (+1/−1) lies over the conduction edge, it's a shallow donor as far as this search shows, and any such trap is at most metastable. Its starts had the ion at or beside its site, so that form and level are for an ion that has had no time to diffuse away. Parting into a neutral vacancy and a distant ion is often lower, and is estimated apart, where both were calculated. That adds the vacancy's formation energy to that of the added ion that is its cell's lowest in r²SCAN, with no interaction or barrier. Charge 0 wasn't searched, since all three traps of one electron that we tested gave it to the band in a larger cell. A hop moves the defect by over 1.5 Å, or changes which anions are bonded to each other. It keeps its charge all the way, and in r²SCAN has a barrier back of at least 0.15 eV. Ways on which the charge leaves for a band weren't aimed at, and don't count. A move of under 2.5 Å counts only if the ion both loses a metal and gains one. Changing places with an O was hardly searched. A hop may only cross the void that it's in, and leaving that can take several times as much, so the lowest doesn't show how mobile it is. Its hops were aimed at places between the film's atoms. Most leave its own site vacant, though an O may move in. Those by way of a second vacancy, which may be far lower, weren't searched. A hop's barrier is r²SCAN's highest saddle over the start, with no zero-point energy or correction for images. Where it has several, those within 0.1 eV of that one were tested too, and some lower ones, as where its prefactor is large. Its rate adds the waiting time over any of them that lengthens the wait by a quarter or more in some method. An untested one may still be the slowest. A rate is along that one way, and counts no time in any minimum but the start. A hop's end may fall further. A single hop may be undone, so these aren't the activation energies of diffusion. Climbing-image nudged elastic bands (NEBs) ran towards the likeliest neighbouring minima. A saddle was sought at each hump, and any that converged was relaxed down both sides, until saddles, or NEBs with no hump, joined the two ends, or a few rounds had run. The lowest hops found are given, with each sort of end in turn. Rates are from harmonic transition-state theory with quantum modes and no thermal expansion, times Skodje and Truhlar's tunnelling factor for a parabolic barrier. A prefactor is one saddle's rate divided by exp(−barrier/kT), so it includes the zero-point energy, which the barrier leaves out. Every method's rate has r²SCAN's prefactor, in which any other mode within 15 cm⁻¹ of zero counts as 15. The modes are the whole cell's, at the lower cutoff. Structures and charges are r²SCAN's. A way that was still unjoined after a few rounds of NEBs was dropped, unless those put it under every joined hop, in which case more were run. In, Ga and Zn count as bonded to O, F or N within 2.65, 2.35 and 2.5 Å, and to Cl within 0.35 more. Two anions are bonded within 2.1 Å, or 2.3 with Cl. A metal's count of O leaves out an added O₂. Its bond to O is broken or made if it passes that length by 0.15 Å on both sides.", "film's_making": "The film is modelled by 8 cubic, periodic and stoichiometric cells of 180 atoms, with no surface and no hydrogen of their own. A learned potential cooled each from a melt, at 10 K/ps from 1,900 to 700 K, at no pressure. r²SCAN relaxed the cells to zero pressure, though a cube keeps a shear stress of about 1 GPa, and aged them: it put a vacancy (neutral, and +2) or a proton at each O, or a hydride beside each metal atom, relaxed, undid that and relaxed again, and kept any form that was over 0.04 eV lower with no O–O or metal–metal bond. A wider search can still find lower ones. A sputtered or ALD film isn't made so, and its structure may differ.", "known_errors": "At 14 sites of seven such defects in two compositions, r²SCAN's search was repeated with about twice the starts and paths. Two, of F and Cl in an O's place, found lower starts and hadn't ended. Of the others' 14 lowest barriers, eight stayed within 0.05 eV, and six fell, by 3 to 23%, so a lower hop is often missed. Converged again in cells four times as large, in r²SCAN at the lower cutoff, 13 barriers moved by 0.06 eV (root mean square; 4% of their mean), and one of them by about 20%. Another, which moves 26 atoms, didn't converge there. At the same structures, 94 r²SCAN barriers, none of them O₂'s, differed in VASP by 0.05 eV (root mean square; 4% of their mean), and the oxide ion's by 9%. Against the RPA at the same structures, 131 barriers of F, Cl, N₂ and the oxide ion differed by 8% in r²SCAN, 4% in HSE06, 5% in DD-PBE0 and 14% in HISS (root mean squares, over their mean of 1.3 eV). These defects' prefactors weren't tested, and nor was the harmonic approximation.", "lab_check": "We know of no measured barrier or rate that is surely this defect's, so these values are unchecked.", "cell": {"atoms": "In12 Ga60 O108", "side_Å": 13.13, "film's_density_g/cm³": 5.5}, "site": "cell 6, site 141 (InGa2), an O that was chosen at random, apart from its cell's others", "charges": [{"charge": "+1", "start": {"it_is": "a fluoride ion", "its_anions": [{"atom": "F", "its_metals_(and_how_many_O_each_has)": "Ga at 1.82 Å (3 O), In at 2.25 Å (6 O)", "Bader_charge_e": -0.77}]}, "search": "36 relaxations at neighbouring places, 24 NEBs and 26 saddles, some of which may be the same", "hops": [{"hop": "F moves to another place", "its_move_Å": 1.98, "its_metals": {"kept": "none", "lost": "InGa", "gained": "Ga2"}, "from_its_site_at_the_start_and_the_end_Å": [0.5, 2.5], "an_O_ends_within_1_Å_of_where_it_was": false, "saddles_on_the_way": 1, "film's_change": {"furthest_move": "F by 1.98 Å", "move_over_0.5_Å": "1 F, 5 O and 1 Ga", "bonds_broken": "2 Ga–O", "bonds_made": "2 Ga–O"}, "saddle": {"its_unstable_mode_moves_most": "F", "its_anions": [{"atom": "F", "its_metals_(and_how_many_O_each_has)": "Ga at 2.13 Å (4 O), Ga at 2.31 Å (5 O)", "Bader_charge_e": -0.82}], "atoms_within_3.5_Å_of_the_moving_F_xyz": "F 0.00 0.00 0.00; Ga -2.00 0.19 -0.72; Ga 1.69 0.85 -1.33; Ga 1.32 0.63 1.94; O 2.47 0.35 0.45; O -1.79 1.80 0.15; O -2.51 -0.96 0.63; O 1.85 -0.97 -1.90; O 1.33 2.56 -0.43; O -0.25 1.68 2.39; O -1.71 -0.52 -2.33; Ga -0.43 2.97 -0.13; O 0.41 1.48 -2.62; In -2.17 0.64 2.03; O 1.29 -2.73 0.86; In 2.78 -1.71 -0.12", "imaginary_wavenumber_cm⁻¹": 132}, "end": {"it_is": "a fluoride ion", "its_anions": [{"atom": "F", "its_metals_(and_how_many_O_each_has)": "Ga at 2.02 Å (4 O), Ga at 2.03 Å (5 O)", "Bader_charge_e": -0.81}]}, "end_over_the_start_eV": {"r²SCAN": 1.18, "HSE06": 1.26, "DD-PBE0": 1.29, "HISS": 1.42, "HSE06, relaxed": 1.24}, "barrier_eV": {"r²SCAN": 1.65, "HSE06": 1.75, "DD-PBE0": 1.8, "HISS": 1.9, "HSE06, relaxed": 1.74}, "barrier's_range_across_methods": {"eV": 0.25, "percent_of_their_mean": 14}, "repeats": [{"method": "Exact exchange with RPA correlation in our DFT code, on r²SCAN's orbitals, with a screening cutoff of 200 eV and at the same k-point and structures. The program warns of so coarse a mesh, but in one InGaZnO₄ cell a 2×2×2 one moved a level and two barriers of vacancies or H by under 0.01 eV (about 1% of a barrier).", "barrier_eV": 1.79}], "zero-point_change_eV": -0.07, "rates": {"100 °C": {"prefactor_THz": 830.0, "log10_of_the_rate_per_second": {"r²SCAN": -7.4, "HSE06": -8.7, "DD-PBE0": -9.4, "HISS": -10.7, "HSE06, relaxed": -8.6}, "range_in_decades": 3.4}, "250 °C": {"prefactor_THz": 640.0, "log10_of_the_rate_per_second": {"r²SCAN": -1.1, "HSE06": -2.0, "DD-PBE0": -2.5, "HISS": -3.5, "HSE06, relaxed": -2.0}, "range_in_decades": 2.4}, "400 °C": {"prefactor_THz": 570.0, "log10_of_the_rate_per_second": {"r²SCAN": 2.4, "HSE06": 1.7, "DD-PBE0": 1.3, "HISS": 0.5, "HSE06, relaxed": 1.7}, "range_in_decades": 1.9}}}], "barriers_of_the_other_hops_that_were_found,_in_r²SCAN_at_the_lower_cutoff_eV": [1.72, 2.38, 2.54, 2.94, 3.17], "notes": ["While its hops were searched, it settled 0.54 eV under the first search's lowest form, in r²SCAN, and they start from there.", "r²SCAN's search also met a minimum 0.19 eV under the start, with the defect 3.8 Å away and 13 of the atoms moved by over 0.5 Å. That may be a gain of the film's own."]}], "note_on_the_runs": "A run of rough relaxations has up to four, with the time of all and the steps of the longest.", "run_times": ["rough r²SCAN relaxations of a search, in our DFT code, 10 runs (180 atoms): 498 to 1,857 s each on 4 vCPUs (AMD EPYC, Intel Xeon).", "rough r²SCAN bands, with their saddles and descents, in our DFT code, 24 runs (180 atoms): 458 to 8,862 s each on 4 vCPUs (AMD EPYC, AMD EPYC 9755, Intel Xeon).", "r²SCAN saddle search and single point, in our DFT code (180 atoms): 315 s on 8 vCPUs (Intel Xeon).", "single points in HSE06, DD-PBE0, HISS, with the search for lower states, in our DFT code, 2 runs (180 atoms): 40 to 47 s each on one H100.", "HSE06 saddle search and single point, in our DFT code (180 atoms): 34 s on one H100.", "r²SCAN relaxation and single point, in our DFT code (180 atoms): 303 s on 8 vCPUs (Intel Xeon 6975P-C).", "HSE06 relaxation and single point, in our DFT code (180 atoms): 22 s on one H100.", "the whole cell's rough r²SCAN force constants, by finite differences, in our DFT code, 2 runs (180 atoms): 236 to 237 s each on one H100.", "single point with r²SCAN, then the RPA, in our DFT code, 2 runs (180 atoms): 99 to 102 s each on one H100."]}